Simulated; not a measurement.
{"reaction": "Hf(N(CH3)2)3Cp + cyclo[NHSiH2NHSiH2] → Hf(NHSiH2NHSiH2N(CH3)2)(N(CH3)2)2Cp", "site": "cyclo[NHSiH2NHSiH2] stands for a silazane ring of two Si. The surface is silicon nitride.", "what": "Exchange, which opens the ring. It breaks Hf–N and Si–N, and makes Hf–N and Si–N.", "abbreviations": {"Cp": "cyclopentadienyl, C5H5"}, "about": "In area-selective deposition, unwanted growth often starts at a few sites or flaws of the surface that should stay bare. This is one first reaction at such a site, of a precursor, a fragment of one, an inhibitor, a co-reactant or a by-product. The second reactant is a small molecule that stands for one site of a surface, and its other groups only cap the bonds that would go on into the solid. It's free in the gas, so it lacks the solid's stiffness, crowding and neighbouring sites, and a cap that bends round and binds can set a value or a trend. Each molecule is taken as a monomer, though some dimerise, as many of Al's do. The entropies and rates are those of two free molecules, so they don't give a chance of sticking to a surface. The reaction was listed by rule, so the same pair may react faster in another way, and its molecules may never have been made. A complex may be held by a cap, and needn't be the lowest. Formulas show which atoms were joined at the start, and no multiple bonds.", "method": {"program": "PySCF 2.15.1, in Gaussian basis sets with density fitting. Elements beyond Kr have scalar-relativistic core potentials, and lighter ones no relativity.", "search": "The learned potential OrbMol-v2 searched each molecule's shapes, conformers and spins. It sought the path from random guesses with the bonds half made, and by drawing the free molecules together, and followed each saddle down on both sides. Isomers of one complex are taken to interconvert freely.", "structures": "The lowest few forms of each molecule and the lowest path's saddles were relaxed in ωB97X-D3(BJ), in def2-TZVP with def2-SVP on C and H. So were that path's intermediates, and the reactants' complex and the deepest one where the potential binds them by over 34 kJ/mol, in one whole spin. That functional also gave the harmonic vibrations (by finite differences), the dipoles, the Mayer bond orders and the Hirshfeld charges, whose free atoms are spherical, spin-restricted Hartree–Fock ones.", "energies": "Single points on those structures in def2-TZVPD, with no counterpoise correction. ωB97M-V is the main method, and each molecule has the spin that is lowest in it. Open shells are unrestricted, and so is a singlet saddle, pair's complex or molecule with a partly filled d shell, where ωB97X-D3(BJ) finds that lower. Those states were tested for stability only in that functional, from which the others start. The d⁰ molecules of Cr, Ru and Os were tested too, unless a doubt says otherwise, but are taken as open shells only where all four functionals prefer that by 8 kJ/mol or more, since exact exchange favours it. Other singlet molecules are restricted and untested. r²SCAN has no exact exchange, and usually puts barriers too low. Spin–orbit coupling is left out, but for the levels of free O, OH and halogen atoms, which are from separate first-order PBE0 runs in our DFT code.", "thermal_terms": "Ideal gases at 1 bar, of rigid rotors with unscaled harmonic vibrations, each in one conformer. The entropy of modes under about 100 cm⁻¹ is damped by Grimme's formula. All the methods share these terms.", "rates": "Transition-state theory from the free reactants over each saddle, with Eckart's tunnelling. That is in series with their meeting, as hard spheres 5 Å across, and with the products' parting, by detailed balance with such a meeting (or for a single product, with its falling apart at kT/h). They're forward rates, in the limit of high pressure, with any complex in a steady state. An error of 10 kJ/mol changes one eightfold at 300 °C. The shared entropies' error can be tenfold too, and isn't in the spread."}, "known_errors": ["Against measurements on small molecules, ωB97M-V missed three of our five marks. Its reaction enthalpies are off by 7 kJ/mol on average (8%) in 27 cases with no transition metal, which passed, and by 20 (24%) in 14 with one, which missed. Its 16 rates of abstraction are off threefold on average, which passed. Its 12 other rates are off twentyfold, and their changes between like cases by 106%, which missed. The worst are its only two of transition metals: Ti(NMe2)4 with NH3 is ten million times too slow, for no known reason, and Fe(CO)4 with H2, which changes spin, 20,000 times too fast. Its 20 activation energies are off by 7 kJ/mol (42%), which missed. In that order CCSD(T), which lacks that Ti case, is off by 6%, 16%, elevenfold, eightfold and 21%. Four more cases have no calculated rate. Nearly all the rates are of silanes and germanes, and none is of Mo, W, Ru, Rh or Ir, nor of an exchange between centres, a silylation, an addition to an oxo or a transfer of O.", "In 47 random cases with a rate, most of them small, a separate search from other random starts gave one over ten times higher in 1 (2%), by 300,000 times, and over ten times lower in 2.", "DFT refines only the potential's lowest saddle for a stage, unless that fails. ", "No site's model was checked against a measurement on a surface. So a small difference between two sites may be chance."], "molecules": {"Hf(N(CH3)2)3Cp": {"spin": "singlet", "reacting_bonds": ["Hf–N 2.05 Å, order 1.04"], "charges_e": ["Hf +0.63"], "dipole_D": 0.23, "symmetry_number": 1}, "cyclo[NHSiH2NHSiH2]": {"spin": "singlet", "reacting_bonds": ["Si–N 1.73 Å, order 1.05"], "charges_e": ["Si +0.42"], "dipole_D": 0.0, "symmetry_number": 4}, "Hf(NHSiH2NHSiH2N(CH3)2)(N(CH3)2)2Cp": {"spin": "singlet", "reacting_bonds": ["Hf–N 2.09 Å, order 0.96", "Si–N 1.73 Å, order 1.06"], "charges_e": ["Hf +0.64", "Si +0.39"], "dipole_D": 1.29, "symmetry_number": 1}}, "the_parted_bond_in_the_product": "Hf–N 3.97 Å, order 0.00", "reaction_enthalpy_at_298_K_kJ_mol": {"ωB97M-V": -128.9, "PW6B95-D3(BJ)": -123.2, "PBE0-D3(BJ)": -124.7, "r²SCAN-D4": -123.3, "range": "5.7 kJ/mol, 5% of their mean size", "signs": "agree"}, "of_which_zero_point_kJ_mol": 8.9, "reaction_entropy_at_298_K_J_mol_K": -188.8, "ωB97M-V_reaction_free_energy_at_1_bar_kJ_mol": {"100 °C": -57.9, "200 °C": -38.3, "300 °C": -18.8, "400 °C": 0.6}, "paths": [{"whole_spin": "singlet", "tries": 100, "path": "The lowest found. A lower one may exist.", "stages": [{"no_saddle_in_DFT": "On the potential the free reactants can fall together into the product with no barrier. ωB97X-D3(BJ) single points at 19 places on that approach, from +7 to -85 kJ/mol over those molecules in their lowest spins, rise by 6 kJ/mol, so there may be a barrier of up to about that, but a search from their top found no saddle of this reaction."}], "lowest_complexes_found": [{"what": "an intermediate with both the old and the new bonds, off the path that was found", "enthalpy_over_the_free_reactants_at_298_K_kJ_mol": {"ωB97M-V": -61.4, "PW6B95-D3(BJ)": -67.3, "PBE0-D3(BJ)": -57.8, "r²SCAN-D4": -50.4, "range": "16.9 kJ/mol, 29% of their mean size", "signs": "agree"}, "entropy_at_298_K_J_mol_K": -230.6, "parting": ["Hf–N 2.38 Å, order 0.40", "Si–N 1.87 Å, order 0.73"], "forming": ["Hf–N 2.33 Å, order 0.49", "Si–N 1.95 Å, order 0.63"], "charge_on_the_first_reactants_atoms_e": 0.18}]}], "rates": {"no_saddle": "The methods enter only by the reaction's free energy, so their agreement says nothing of the rate's error.", "°C": [100, 200, 300, 400], "log10_rate_constant_cm3_per_molecule_and_s": {"hard spheres": [-9.6, -9.5, -9.5, -9.5]}, "ωB97M-V_log10_chance_per_collision": [0.0, 0.0, 0.0, 0.0], "ωB97M-V_limited_at_300_°C_by": "the reactants' meeting, so this is only a ceiling, and the need to line up can make the real rate far lower"}, "doubts": ["Some of these results are doubtful; see the notes after them."], "notes_on_the_results": {"doubts": ["cyclo[NHSiH2NHSiH2] has an imaginary mode, of 164i cm⁻¹, which is counted as real. A lower structure may lie near.", "A stage of the singlet path has no saddle in DFT, and its rate takes that stage to be no bottleneck."]}, "run_times": ["search over shapes, conformers and spins, with the learned potential OrbMol-v2, 2 runs (38 to 48 atoms): 230 to 292 s each on 16 vCPUs (AMD EPYC, Intel Xeon).", "ωB97X-D3(BJ) relaxations and vibrations, and single points in four functionals, in PySCF (38 atoms): 7,710 s on 16 vCPUs (AMD EPYC).", "search over shapes, conformers and spins, with the learned potential OrbMol-v2 (10 atoms): 28 s on 4 vCPUs (AMD EPYC).", "ωB97X-D3(BJ) relaxations and vibrations, and single points in four functionals, in PySCF (10 atoms): 187 s on 8 vCPUs (AMD EPYC).", "ωB97X-D3(BJ) relaxations and vibrations, and single points in four functionals, in PySCF (48 atoms): 30,050 s on 32 vCPUs (AMD EPYC).", "search for a reaction's path, with the learned potential OrbMol-v2 (48 atoms): 4,462 s on 16 vCPUs (AMD EPYC).", "ωB97X-D3(BJ) single points along a path, and a saddle search from its top, in PySCF (48 atoms): 48,258 s on 32 vCPUs (AMD EPYC).", "ωB97X-D3(BJ) relaxation of a complex, its vibrations, and single points in four functionals, in PySCF (48 atoms): 23,187 s on 32 vCPUs (AMD EPYC)."]}